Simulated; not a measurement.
{"material": "Pnma PtSi(011) on P-3m1 SrMg₂N₂(10-11)", "family": "metals on semiconductors and insulators", "design": {"substrate": "SrMg2N2", "film": "PtSi", "fit": 1}, "method": "One abrupt interface between two stoichiometric slabs in vacuum, at 0 K, with the film strained to the substrate. Indices are on the axes of each space group's standard setting. Each crystal was relaxed beforehand in r²SCAN+rVV10 in VASP. The learned potential PET-MAD ranked its faces and endings, and with D3 chose the arrangement, and but for magnetic metals and some other magnets set the film's thinning and inner displacements and each slab's far face, which DFT holds as they are. r²SCAN+rVV10 in our DFT code (PAW, 480 eV, dipole correction) relaxed up to 6 Å on each side of the interface, and the same atoms of each slab alone, for up to three pairs of endings. The values are those of the pair with the highest work of separation less the cost of its two cuts, which is the potential's less what the bare slabs gain in DFT. Band edges are those of the unstrained bulk crystals in HSE06, plus any spin–orbit shift from r²SCAN in VASP, lined up by the atoms' potentials in each slab's middle, and followed to the interface along any field there.", "check_against_measurements": {"summary": "The barriers were compared with published measurements on 249 pairs, whatever face was measured and with a pair's two barriers related by its measured gap, and were 0.45 eV off for electrons and 0.53 for holes (root mean square), with the largest misses on wide gaps. Their differences between two substrates under one metal beat predicting none, though for electrons only narrowly without the gaps of over 5 eV, but those between two metals on one substrate didn't: they were 0.44 eV off against 0.38, though 70% of those measured at 0.2 eV or more had the right sign. The works were compared with those of 62 pairs, mostly from liquid drops on ceramics or glass and then raised by 28% (the median by which the solid metals' calculated surface energies exceed their liquids' measured surface tensions), and were 0.76 J/m² too high on average, most of all on nitrides, SiC and diamond, and their differences were worse than predicting none (1.04 against 0.54 J/m²). The dipole is unchecked. Where two metals' barriers were calculated to differ by 0.65 eV or more, the measured difference was typically a third of that, so a ranking of metals is the calculation's, and may not hold in real contacts. The 25 electron barriers that were calculated at 0.6 eV or less, with 1.5 eV or more for holes, were 0.5 eV too low on average. About a fifth of the library was added after this comparison: most of its magnets, ordered alloys and semimetals, every crystal of over 24 atoms, and those with Pr, Nd or a noble gas. Eleven electron barriers with those metals, seven of them Cr's, were then 0.77 eV off, or 0.43 without Cr on BN, which was 2.2 eV too low. Three more were stopped unfinished.", "properties": {"electron barrier": {"bar": "missed, with an error in a change of substrate of 0.63 eV, against a bar of 0.40 and 1.31 for predicting no change", "least_change_taken_as_resolved": "0.65 eV"}, "hole barrier": {"bar": "missed, with an error in a change of substrate of 0.80 eV, against a bar of 0.40 and 1.71 for predicting no change", "least_change_taken_as_resolved": "0.8 eV"}}, "failed": {"a barrier's change between two metals on one substrate": "an error of 0.44 eV, against a bar of 0.40 and 0.38 for predicting no change", "work of separation": "an error in a change of 1.04 J/m², against a bar of 0.45 and 0.54 for predicting no change"}}, "known_limit": "Against measurements of liquid metals on crystals with a gap, this method's works of separation did worse than predicting no change. They are those of ideal, clean faces, and can be many times the measured ones, above all on diamond, SiC and nitrides.", "warnings": ["Nothing tests how far the two crystals would react in time, or whether this interface could be grown. Other faces, endings or oxygen contents can give very different values."], "caution": "Some of these results are doubtful; see the notes after them.", "substrate": {"formula": "SrMg2N2", "space_group": "P-3m1", "lattice_lengths_A": [3.603, 3.603, 6.334], "face": "(10-11)", "cells_in_the_ending": 1, "outer_planes_before_relaxing": "Mg, SrN₂ at 0.8 Å, Mg at 1.7 Å, Mg at 2.8 Å", "on_the_relaxed_bare_face": "each element's outermost atom lies at a depth of 0.0 Å for Mg, 0.5 Å for Sr and 0.5 Å for N", "hse06_gap_eV": 2.95, "r2scan_rvv10_gap_without_spin_orbit_coupling_eV": 2.42, "spin_orbit_coupling_included": true, "bare_ionisation_energy_eV": 3.59, "bare_electron_affinity_eV": 0.64}, "film": {"formula": "PtSi", "space_group": "Pnma", "lattice_lengths_A": [5.611, 3.606, 5.932], "face": "(011)", "cells_in_the_ending": 1, "outer_planes_before_relaxing": "Si₂, Pt₂ at 0.9 Å, Pt₂ at 1.2 Å, Si₂ at 2.1 Å", "on_the_relaxed_bare_face": "each element's outermost atom lies at a depth of 0.0 Å for Si and 1.0 Å for Pt", "note": "The lattice lengths are the unstrained crystal's, and the bare levels the strained film's.", "bare_work_function_eV": 5.06}, "fit": "2 cells of PtSi(011) on 3 of SrMg₂N₂(10-11), with [11-1] along [1-10-1], in 76.3 Å² and 169 atoms; the film is strained by +1.7% and −3.7% in the plane and +1.3% along its normal", "values": {"electron_barrier_eV": 0.9, "hole_barrier_eV": 2.05, "work_of_separation_J_per_m2": 2.05, "shortest_distance_across_A": 1.65, "interface_dipole_eV": 3.52}, "standard_errors": {}, "definitions": {"electron_barrier_eV": "The substrate's conduction edge less the Fermi level.", "hole_barrier_eV": "The Fermi level less the substrate's valence edge.", "work_of_separation_J_per_m2": "The energy to part the interface into two relaxed slabs, with the film still strained.", "shortest_distance_across_A": "The shortest distance between an atom of the substrate and one of the film.", "interface_dipole_eV": "How far joining raises the film's levels against the substrate's, from where a common vacuum level puts them."}, "search": ["the learned potential PET-MAD, with D3's dispersion, relaxed 32 placings, and has a work of separation of 2.24 J/m² for this one", "SrMg₂N₂ ends, before relaxing and in one cell of its face, in Mg, SrN₂ at 0.8 Å, Mg at 1.7 Å, Mg at 2.8 Å", "PtSi ends, before relaxing and in one cell of its face, in Si₂, Pt₂ at 0.9 Å, Pt₂ at 1.2 Å, Si₂ at 2.1 Å"], "other_endings": [], "bonding": "shortest distance across 1.65 Å (Si–N, the film's atom first); contacts within 1.17 times their covalent radii and 0.7 Å of both atoms' shortest: Si–N 3.9 per nm² at 1.65–1.77 Å, Pt–Mg 6.6 per nm² at 2.61–2.77 Å, Si–Mg 3.9 per nm² at 2.70–2.92 Å, Si–Sr 1.3 per nm² at 3.03 Å, Pt–Sr 6.6 per nm² at 3.14–3.79 Å", "structure": {"cell_A": [[-5.404, -7.061, 0.0], [5.404, -7.061, 0.0], [0.0, 0.0, 44.8]], "symbols": "Mg N Sr N Mg Mg N Sr N Mg Mg N Sr N Mg Mg N Sr N Mg Mg N Sr N Mg Mg N Sr N Mg Mg N Sr N Mg Mg N Sr N Mg Mg N Sr N Mg Mg N Sr N Mg Mg N Sr N Mg Mg N Sr N Mg Mg N Sr N Mg Mg N Sr N Mg Mg N Sr N Mg Mg N Sr N Mg Mg N Sr N Mg Mg N Sr N Mg Mg N Sr N Mg Mg N Sr N Mg Mg N Sr N Mg Si Si Pt Pt Pt Pt Si Si Si Si Pt Pt Pt Pt Si Si Si Si Pt Pt Pt Pt Si Si Si Si Pt Pt Pt Pt Si Si Si Si Pt Pt Pt Pt Si Si Si Si Pt Pt Pt Pt Si Si Si Si Pt Pt Pt Pt Si Si Si Si Pt Pt Pt Pt Si Si", "substrate_atoms": 105, "positions_from_the_learned_potential_A": [[-1.8, -4.28, 6.88], [-0.0, -3.34, 7.39], [3.61, -8.21, 7.34], [-1.8, -6.25, 7.79], [-0.0, -5.32, 8.47], [-0.0, -2.84, 9.47], [3.6, -8.95, 10.16], [-1.8, -6.93, 10.35], [-0.0, -4.83, 10.53], [-1.8, -3.88, 11.17], [3.6, -8.53, 12.3], [0.0, -0.51, 12.98], [0.0, -5.51, 13.13], [-1.8, -3.46, 13.28], [0.0, -2.5, 13.96], [-0.0, -0.09, 15.1], [0.0, -6.19, 15.78], [-1.8, -4.14, 15.93], [-0.0, -2.08, 16.08], [3.6, -8.18, 16.76], [-0.0, -5.78, 17.9], [-1.8, -4.81, 18.58], [0.0, -2.76, 18.73], [3.6, -7.76, 18.88], [-1.8, -6.8, 19.56], [-1.87, -4.4, 20.7], [-0.03, -3.45, 21.23], [3.59, -8.47, 21.6], [-1.86, -6.36, 21.69], [-0.05, -5.52, 22.22], [0.54, -3.23, 23.11], [3.19, -8.99, 24.76], [-1.78, -7.0, 24.42], [0.09, -4.83, 24.22], [-1.52, -3.92, 24.99], [1.8, -4.28, 6.88], [-1.8, -10.4, 7.39], [-3.6, -8.21, 7.34], [1.8, -6.25, 7.79], [3.6, -5.32, 8.47], [-1.8, -9.9, 9.47], [-3.6, -8.95, 10.16], [1.8, -6.93, 10.35], [3.6, -4.83, 10.53], [1.8, -3.88, 11.17], [-3.6, -8.53, 12.3], [-1.8, -7.57, 12.98], [3.6, -5.51, 13.13], [1.8, -3.46, 13.28], [-1.8, -9.56, 13.96], [-1.8, -7.15, 15.1], [3.6, -6.19, 15.78], [1.8, -4.14, 15.93], [-1.8, -9.14, 16.08], [-3.6, -8.18, 16.76], [3.6, -5.78, 17.9], [1.8, -4.81, 18.58], [-1.8, -9.82, 18.73], [-3.6, -7.76, 18.88], [1.8, -6.8, 19.56], [1.83, -4.39, 20.64], [-1.8, -10.54, 21.39], [-3.54, -8.3, 21.48], [1.81, -6.4, 21.66], [3.61, -5.48, 22.3], [-1.76, -10.09, 23.53], [-3.58, -9.09, 24.05], [1.63, -6.82, 24.43], [3.56, -5.03, 24.31], [1.4, -3.68, 25.46], [-0.0, -11.35, 6.88], [1.8, -10.4, 7.39], [0.0, -8.21, 7.34], [-0.0, -13.31, 7.79], [-3.61, -5.32, 8.47], [1.8, -9.9, 9.47], [-0.0, -8.95, 10.16], [-0.0, -13.99, 10.35], [-3.6, -4.83, 10.53], [-0.0, -10.94, 11.17], [-0.0, -8.53, 12.3], [1.8, -7.57, 12.98], [-3.6, -5.51, 13.13], [-0.0, -10.52, 13.28], [1.8, -9.56, 13.96], [1.8, -7.15, 15.1], [-3.6, -6.19, 15.78], [0.0, -11.2, 15.93], [1.8, -9.14, 16.08], [0.0, -8.18, 16.76], [-3.6, -5.78, 17.9], [0.0, -11.87, 18.58], [1.8, -9.82, 18.73], [-0.0, -7.76, 18.88], [0.0, -13.86, 19.56], [0.02, -11.47, 20.72], [1.8, -10.52, 21.57], [0.01, -8.48, 21.52], [0.02, -13.47, 21.72], [-3.64, -5.41, 22.48], [1.55, -10.07, 23.75], [-0.1, -8.87, 23.98], [0.05, -0.34, 24.69], [-3.43, -4.96, 24.72], [-0.13, -9.16, 25.93], [0.22, -3.44, 37.92], [4.77, -6.97, 37.92], [-1.56, -4.89, 37.06], [-4.26, -8.41, 37.06], [3.87, -8.99, 36.87], [1.11, -12.52, 36.86], [2.13, -10.46, 36.07], [2.86, -6.93, 36.07], [0.13, -1.65, 34.93], [-0.54, -5.18, 34.93], [-1.57, -3.13, 34.03], [-4.25, -6.65, 34.02], [3.84, -7.21, 33.78], [1.14, -10.73, 33.77], [2.11, -8.66, 32.88], [-2.53, -5.13, 32.88], [-5.25, -6.91, 31.81], [-0.54, -3.39, 31.8], [3.83, -8.37, 30.95], [1.16, -4.85, 30.81], [-1.54, -5.37, 30.67], [1.14, -8.91, 30.63], [2.23, -6.87, 29.66], [2.85, -10.39, 29.82], [0.29, -5.24, 28.41], [-0.65, -1.65, 28.63], [-1.6, -6.65, 27.78], [1.13, -3.04, 28.0], [-1.57, -3.75, 27.65], [1.12, -7.36, 27.59], [-3.43, -5.06, 26.48], [2.9, -8.8, 26.48], [0.22, -10.5, 37.92], [-0.63, -6.97, 37.92], [-1.56, -11.95, 37.06], [1.14, -8.41, 37.06], [-1.53, -8.99, 36.87], [1.11, -5.46, 36.86], [2.13, -3.4, 36.07], [-2.55, -6.93, 36.07], [0.13, -8.71, 34.93], [-0.54, -12.24, 34.93], [-1.57, -10.19, 34.03], [1.15, -6.65, 34.02], [-1.56, -7.21, 33.78], [1.14, -3.67, 33.77], [-3.29, -8.66, 32.88], [2.87, -5.13, 32.88], [0.2, -6.88, 31.78], [-0.57, -10.43, 31.82], [-1.56, -8.32, 31.01], [1.15, -11.88, 30.99], [3.86, -5.41, 30.68], [1.13, -1.83, 30.69], [-3.23, -6.84, 29.79], [-2.55, -10.36, 29.82], [0.09, -12.26, 28.73], [-0.57, -8.65, 28.77], [3.79, -6.76, 27.55], [1.17, -10.28, 27.9], [-1.56, -10.65, 27.64], [-4.3, -7.1, 27.66], [3.84, -5.08, 25.92], [-2.69, -8.67, 26.85]], "relaxed_positions_A": [[-1.8, -4.28, 6.88], [-0.0, -3.34, 7.39], [3.61, -8.21, 7.34], [-1.8, -6.25, 7.79], [-0.0, -5.32, 8.47], [-0.0, -2.84, 9.47], [3.6, -8.95, 10.16], [-1.8, -6.93, 10.35], [-0.0, -4.83, 10.53], [-1.8, -3.88, 11.17], [3.6, -8.53, 12.3], [0.0, -0.51, 12.98], [0.0, -5.51, 13.13], [-1.8, -3.46, 13.28], [0.0, -2.5, 13.96], [0.0, -0.09, 15.1], [0.0, -6.19, 15.78], [-1.8, -4.14, 15.93], [0.0, -2.08, 16.08], [3.6, -8.18, 16.76], [0.0, -5.78, 17.9], [-1.8, -4.81, 18.58], [0.0, -2.76, 18.73], [3.6, -7.76, 18.88], [-1.8, -6.8, 19.56], [-1.86, -4.39, 20.7], [-0.02, -3.44, 21.21], [3.58, -8.45, 21.64], [-1.86, -6.36, 21.67], [-0.04, -5.52, 22.23], [0.48, -3.22, 23.12], [3.21, -8.97, 24.76], [-1.77, -6.99, 24.45], [0.08, -4.84, 24.22], [-1.51, -3.92, 25.03], [1.8, -4.28, 6.88], [-1.8, -10.4, 7.39], [-3.6, -8.21, 7.34], [1.8, -6.25, 7.79], [3.6, -5.32, 8.47], [-1.8, -9.9, 9.47], [-3.6, -8.95, 10.16], [1.8, -6.93, 10.35], [3.6, -4.83, 10.53], [1.8, -3.88, 11.17], [-3.6, -8.53, 12.3], [-1.8, -7.57, 12.98], [3.6, -5.51, 13.13], [1.8, -3.46, 13.28], [-1.8, -9.56, 13.96], [-1.8, -7.15, 15.1], [3.6, -6.19, 15.78], [1.8, -4.14, 15.93], [-1.8, -9.14, 16.08], [-3.6, -8.18, 16.76], [3.6, -5.78, 17.9], [1.8, -4.81, 18.58], [-1.8, -9.82, 18.73], [-3.6, -7.76, 18.88], [1.8, -6.8, 19.56], [1.83, -4.39, 20.65], [-1.79, -10.53, 21.38], [-3.54, -8.31, 21.5], [1.81, -6.4, 21.65], [3.61, -5.46, 22.32], [-1.77, -10.07, 23.53], [-3.6, -9.08, 23.99], [1.63, -6.82, 24.48], [3.53, -5.0, 24.35], [1.44, -3.68, 25.43], [-0.0, -11.35, 6.88], [1.8, -10.4, 7.39], [0.0, -8.21, 7.34], [-0.0, -13.31, 7.79], [-3.61, -5.32, 8.47], [1.8, -9.9, 9.47], [-0.0, -8.95, 10.16], [-0.0, -13.99, 10.35], [-3.6, -4.83, 10.53], [-0.0, -10.94, 11.17], [0.0, -8.53, 12.3], [1.8, -7.57, 12.98], [-3.6, -5.51, 13.13], [0.0, -10.52, 13.28], [1.8, -9.56, 13.96], [1.8, -7.15, 15.1], [-3.6, -6.19, 15.78], [0.0, -11.2, 15.93], [1.8, -9.14, 16.08], [0.0, -8.18, 16.76], [-3.6, -5.78, 17.9], [0.0, -11.87, 18.58], [1.8, -9.82, 18.73], [0.0, -7.76, 18.88], [0.0, -13.86, 19.56], [0.02, -11.47, 20.73], [1.8, -10.51, 21.55], [0.02, -8.48, 21.54], [0.01, -13.46, 21.72], [-3.62, -5.41, 22.48], [1.55, -10.08, 23.79], [-0.09, -8.87, 23.99], [0.07, -0.34, 24.7], [-3.43, -4.96, 24.73], [-0.17, -9.17, 25.96], [0.19, -3.47, 37.96], [4.75, -7.0, 37.96], [-1.59, -4.92, 37.11], [-4.29, -8.45, 37.1], [3.85, -9.02, 36.92], [1.08, -12.56, 36.91], [2.11, -10.5, 36.12], [2.83, -6.97, 36.12], [0.1, -1.68, 34.98], [-0.57, -5.22, 34.98], [-1.6, -3.16, 34.07], [-4.27, -6.68, 34.07], [3.82, -7.24, 33.83], [1.12, -10.77, 33.82], [2.09, -8.7, 32.92], [-2.55, -5.17, 32.93], [-5.26, -6.91, 31.86], [-0.6, -3.38, 31.84], [3.8, -8.34, 31.02], [1.11, -4.82, 30.92], [-1.58, -5.4, 30.7], [1.12, -8.91, 30.64], [2.17, -6.86, 29.7], [2.85, -10.39, 29.84], [0.31, -5.22, 28.45], [-0.65, -1.65, 28.68], [-1.57, -6.62, 27.9], [1.11, -3.02, 27.95], [-1.6, -3.73, 27.65], [1.14, -7.36, 27.6], [-3.45, -5.06, 26.49], [2.92, -8.79, 26.5], [0.19, -10.53, 37.96], [-0.66, -7.0, 37.96], [-1.59, -11.98, 37.11], [1.12, -8.45, 37.1], [-1.55, -9.02, 36.92], [1.08, -5.49, 36.91], [2.11, -3.44, 36.12], [-2.57, -6.97, 36.12], [0.1, -8.75, 34.98], [-0.57, -12.28, 34.98], [-1.6, -10.22, 34.07], [1.13, -6.68, 34.07], [-1.58, -7.24, 33.83], [1.12, -3.71, 33.82], [-3.32, -8.7, 32.92], [2.85, -5.17, 32.93], [0.18, -6.88, 31.83], [-0.61, -10.42, 31.86], [-1.57, -8.33, 31.07], [1.1, -11.87, 31.05], [3.81, -5.42, 30.69], [1.09, -1.86, 30.71], [-3.26, -6.86, 29.81], [-2.6, -10.37, 29.85], [0.1, -12.26, 28.78], [-0.57, -8.65, 28.8], [3.8, -6.75, 27.58], [1.15, -10.28, 27.92], [-1.57, -10.65, 27.7], [-4.28, -7.07, 27.64], [3.85, -5.07, 25.97], [-2.65, -8.61, 26.85]], "largest_force_eV_per_A": 0.015}, "notes_on_the_results": {"warnings": ["The joined cell has rearranged, moving an atom of Mg in SrMg₂N₂ by 2.1 Å and an atom of Si in PtSi by 1.9 Å, and another search could end elsewhere.", "The crystals have begun to react or mix, and the values include that. These atoms have lost at least half of their shortest bonds to their own crystal, and are bonded to the other: 1 Mg of SrMg₂N₂ (from N to Pt) and 1 Si of PtSi (from Pt to N)."]}, "run_times": ["structure search with the learned potential PET-MAD and D3 (169 atoms): 270 s on 16 vCPUs (Intel Xeon).", "r²SCAN+rVV10 potentials and edges of a bulk crystal in our DFT code (5 atoms): 6 s on 16 vCPUs (AMD EPYC).", "HSE06 band edges of a bulk crystal in our DFT code (5 atoms): 9 s on 16 vCPUs (Intel Xeon).", "r²SCAN+rVV10 relaxation of a slab in our DFT code, 3 runs (64 to 169 atoms): 104 to 758 s each on 16 vCPUs (Intel Xeon).", "r²SCAN+rVV10 single point of a slab in our DFT code, 3 runs (64 to 169 atoms): 152 to 458 s each on 16 vCPUs (Intel Xeon)."]}